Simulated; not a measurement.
{"formula": "CuSbF7", "space_group": "Imma", "property": "phonon spectrum", "method": {"name": "harmonic phonons by finite displacements in r²SCAN", "program": "The DFT code for the forces and phonopy 4.13 for the interpolation, with our own scripts for the force constants and sums", "known_error": "In our tests of r²SCAN on magnetic insulators, mostly with a U, the highest optical frequency at Γ, without any longitudinal shift, was typically 1% from the measured one and at worst 35% (17 crystals), and the entropy, which lacks the spins' part, up to 22% too low (4)."}, "notes": ["The force constants are from frozen waves at 5 distinct wavevectors, on a superlattice that is at least 14 Å across.", "The LO–TO splitting is from Born charges and ε∞ found by perturbation theory with PBEsol+U, on the crystal as relaxed in PBEsol+U, with a U of 7 eV on Cu, so the longitudinal modes and the highest frequency are less sure than the rest.", "The optical frequencies at Γ are without the shift of the longitudinal modes.", "The sums over the modes are given whether or not the crystal survives to each temperature, and leave out anharmonicity, thermal expansion and the spins' part.", "An instability between the calculated wavevectors could be missed, as could a weak one to a uniform strain.", "The Debye temperature is that of a Debye spectrum with the same mean frequency, and can lie far from the usual one, which rests on the sound waves.", "The dispersion's lines are in the reciprocal axes of the conventional cell, and run from Γ up to the wave that doubles the primitive cell. A point with * is interpolated, which is least sure for the lowest branches, and can make a real mode imaginary. At ζ = 0 the longitudinal modes have their shift for that direction.", "Wavevectors q are in the reciprocal axes of the conventional cell. After ≡ comes the shortest equivalent one.", "The values leave out spin–orbit coupling.", "The remaining notes are on the crystal's structure and ground state.", "r²SCAN can choose the wrong magnetic order, or give one to a crystal that really has none."], "caution": "The crystal's structure or ground state is in some doubt; see the notes after the results.", "structure": {"cell": {"a": 7.037, "b": 11.233, "c": 7.137}, "sites": [["Cu", "4c", 0.25, 0.25, 0.25], ["Sb", "4a", 0, 0, 0], ["F", "4e", 0, 0.25, 0.3262], ["F", "8h", 0, 0.0389, 0.7464], ["F", "16j", 0.1912, 0.1182, 0.0459]], "relaxed_in": "r²SCAN", "starting_structure": "a guess, made by putting other elements into another crystal's structure, and relaxing or resizing it with learned potentials"}, "values": {"has_imaginary_modes": false, "highest_frequency_cm-1": 724, "optical_frequencies_at_gamma_cm-1": [50, 51, 54, 59, 64, 74, 90, 107, 108, 135, 135, 139, 139, 148, 152, 159, 166, 191, 198, 203, 208, 209, 225, 227, 244, 258, 270, 279, 285, 285, 290, 293, 303, 309, 314, 322, 413, 479, 519, 548, 585, 591, 592, 596, 602, 611, 618, 641, 643, 700, 707], "highest_longitudinal_frequency_at_gamma_cm-1": 724, "frequencies_at_zone_boundary_cm-1": {"q = (0, 0, 1) ≡ (0, 1, 0)": [18, 46, 49, 49, 50, 51, 62, 65, 67, 79, 107, 121, 124, 128, 137, 141, 154, 159, 180, 185, 193, 195, 196, 224, 229, 230, 243, 260, 261, 262, 271, 275, 277, 293, 293, 308, 309, 311, 314, 413, 527, 533, 551, 554, 559, 576, 577, 616, 640, 642, 645, 659, 700, 710], "q = (0, 1/2, 1/2)": [22, 32, 38, 42, 47, 59, 60, 64, 70, 92, 108, 119, 130, 131, 133, 141, 146, 159, 160, 187, 192, 193, 201, 206, 215, 230, 240, 252, 259, 275, 277, 285, 288, 291, 293, 301, 313, 318, 318, 415, 498, 530, 552, 552, 570, 592, 601, 617, 628, 630, 642, 642, 714, 714], "q = (1/2, 0, 1/2)": [24, 33, 42, 47, 49, 50, 58, 64, 73, 87, 108, 117, 117, 134, 144, 151, 163, 163, 173, 174, 190, 198, 200, 202, 206, 220, 251, 260, 266, 277, 283, 284, 286, 288, 299, 308, 309, 318, 331, 337, 501, 544, 558, 561, 567, 581, 594, 602, 636, 641, 642, 660, 708, 715], "q = (1/2, 1/2, 0)": [34, 34, 44, 44, 52, 52, 63, 63, 78, 78, 112, 112, 129, 129, 148, 148, 160, 160, 172, 172, 192, 192, 208, 208, 216, 216, 255, 255, 268, 268, 280, 280, 294, 294, 303, 303, 312, 312, 332, 332, 517, 517, 568, 568, 577, 577, 600, 600, 641, 641, 655, 655, 704, 704]}, "dispersion_cm-1": {"(ζ, 0, 0)": {"ζ = 0": [0, 0, 0, 50, 51, 54, 59, 64, 74, 90, 107, 108, 135, 135, 139, 148, 150, 152, 159, 167, 191, 198, 208, 209, 221, 225, 227, 244, 258, 270, 279, 285, 285, 290, 293, 303, 314, 314, 322, 413, 479, 519, 548, 585, 592, 596, 602, 611, 613, 641, 643, 674, 700, 707], "ζ = 1/2*": [27, 35, 37, 38, 47, 54, 57, 68, 76, 86, 107, 114, 121, 133, 144, 151, 157, 162, 179, 184, 190, 193, 204, 206, 207, 222, 250, 260, 263, 269, 279, 287, 288, 297, 297, 301, 312, 318, 330, 333, 500, 543, 560, 570, 579, 582, 584, 598, 642, 642, 654, 663, 703, 705], "ζ = 1": [18, 46, 49, 49, 50, 51, 62, 65, 67, 79, 107, 121, 124, 128, 137, 141, 154, 159, 180, 185, 193, 195, 196, 224, 229, 230, 243, 260, 261, 262, 271, 275, 277, 293, 293, 308, 309, 311, 314, 413, 527, 533, 551, 554, 559, 576, 577, 616, 640, 642, 645, 659, 700, 710]}, "(0, ζ, 0)": {"ζ = 0": [0, 0, 0, 51, 53, 54, 59, 64, 74, 90, 107, 108, 135, 135, 139, 139, 152, 152, 159, 166, 197, 198, 203, 208, 225, 227, 244, 258, 261, 270, 285, 285, 285, 290, 293, 309, 309, 314, 322, 413, 479, 519, 548, 585, 591, 592, 602, 611, 618, 641, 643, 654, 700, 708], "ζ = 1/2*": [22, 30, 39, 45, 55, 57, 59, 63, 76, 91, 100, 119, 122, 129, 135, 149, 155, 158, 163, 181, 191, 197, 198, 211, 224, 227, 249, 253, 263, 270, 270, 281, 289, 291, 298, 302, 310, 314, 316, 413, 499, 522, 552, 568, 580, 580, 591, 617, 631, 641, 644, 657, 700, 709], "ζ = 1": [18, 46, 49, 49, 50, 51, 62, 65, 67, 79, 107, 121, 124, 128, 137, 141, 154, 159, 180, 185, 193, 195, 196, 224, 229, 230, 243, 260, 261, 262, 271, 275, 277, 293, 293, 308, 309, 311, 314, 413, 527, 533, 551, 554, 559, 576, 577, 616, 640, 642, 645, 659, 700, 710]}, "(0, 0, ζ)": {"ζ = 0": [0, 0, 0, 50, 51, 55, 59, 64, 74, 90, 107, 108, 135, 135, 139, 139, 148, 152, 159, 166, 191, 203, 207, 209, 213, 225, 227, 244, 258, 270, 279, 285, 289, 290, 303, 309, 314, 322, 327, 418, 479, 519, 548, 585, 591, 592, 596, 611, 613, 618, 641, 643, 707, 724], "ζ = 1/2*": [28, 36, 39, 42, 49, 49, 59, 62, 65, 95, 106, 108, 130, 130, 136, 145, 150, 163, 166, 179, 189, 201, 202, 211, 215, 217, 234, 251, 266, 271, 278, 280, 290, 291, 301, 304, 312, 314, 320, 415, 497, 524, 552, 571, 575, 578, 585, 615, 631, 637, 641, 643, 710, 718], "ζ = 1": [18, 46, 49, 49, 50, 51, 62, 65, 67, 79, 107, 121, 124, 128, 137, 141, 154, 159, 180, 185, 193, 195, 196, 224, 229, 230, 243, 260, 261, 262, 271, 275, 277, 293, 293, 308, 309, 311, 314, 413, 527, 533, 551, 554, 559, 576, 577, 616, 640, 642, 645, 659, 700, 710]}}, "density_of_states": {"bin_width_cm-1": 40, "percent_of_modes": [4, 13, 5, 10, 9, 7, 9, 14, 1, 1, 1, 0, 2, 4, 8, 3, 6, 4, 0]}, "mean_frequency_cm-1": 293, "mean_frequency_by_element_cm-1": {"Cu": 206, "Sb": 241, "F": 312}, "debye_temperature_of_the_mean_frequency_K": 561, "widest_gap_cm-1": 61, "branch_groups": [{"branches": 40, "range_cm-1": [0, 418], "kinetic_energy_percent": {"F": 74, "Cu": 14, "Sb": 12}}, {"branches": 12, "range_cm-1": [479, 674], "kinetic_energy_percent": {"F": 91}}, {"branches": 2, "range_cm-1": [700, 724], "kinetic_energy_percent": {"F": 77, "Sb": 23}}], "zero_point_energy_meV_per_atom": 54.4, "vibrational_free_energy_meV_per_atom": {"50 K": 54, "100 K": 50, "200 K": 35, "298 K": 11, "600 K": -99, "1000 K": -302}, "vibrational_entropy_J_per_K_mol_atoms": {"50 K": 3.9, "100 K": 9.5, "200 K": 19.3, "298 K": 26.8, "600 K": 42.4, "1000 K": 54.6}, "isochoric_heat_capacity_J_per_K_mol_atoms": {"50 K": 5.5, "100 K": 10.9, "200 K": 17.3, "298 K": 20.4, "600 K": 23.5, "1000 K": 24.4}, "isochoric_specific_heat_at_298_K_J_per_g_K": 0.576, "mean_on_site_force_constant_N_per_m": {"Cu": 226, "Sb": 800, "F": 157}, "rms_displacement_along_one_axis_at_298_K_Å": {"Cu": 0.118, "Sb": 0.138, "F": 0.184}, "rms_displacement_along_one_axis_at_0_K_Å": {"Cu": 0.045, "Sb": 0.042, "F": 0.075}, "rms_displacement_by_axis_at_298_K_Å": {"Cu": {"a": 0.084, "b": 0.121, "c": 0.142}, "Sb": {"a": 0.123, "b": 0.136, "c": 0.153}, "F": {"a": 0.169, "b": 0.19, "c": 0.193}}}, "ground_state": {"method": "r²SCAN", "program": "dft", "energy_above_hull_meV_per_atom": 0, "magnetic_order": "antiferromagnetic"}, "notes_on_the_results": {"notes": ["The zone's boundary is listed only where a wave doubles the cell. The softest mode there has 54% of its kinetic energy on Sb and 46% on F.", "The forces are those of its calculated antiferromagnetic order at 0 K.", "The remaining notes are on the crystal's structure and ground state.", "Without a U, the gap in r²SCAN of a compound with moments on an open d shell can be several times too narrow."]}, "run_times": {"this_property": ["r²SCAN single point, 76 runs (spin-polarised): from 24 s (18 atoms, 128 k-points) to 93 s (36 atoms, 64 k-points) on 16 vCPUs, summing to 84 min.", "PBEsol+U single point, 4 runs (18 atoms, spin-polarised): from 11 s (3×3×3 k-mesh, light settings) to 14 s (32 k-points) on 4 vCPUs (AMD EPYC), summing to 50 s.", "PBEsol+U single point (18 atoms, 144 k-points, spin-polarised): 14 s on 16 vCPUs (AMD EPYC).", "PBEsol+U search for the lowest filling of the orbitals, 2 runs (18 atoms, 2×2×2 k-mesh, spin-polarised, light settings): 10 to 19 s each on 4 vCPUs (AMD EPYC).", "PBEsol+U relaxation, 2 runs (18 atoms, 32 k-points, spin-polarised): 15 s (2 steps) and 24 s (8 steps) on 16 vCPUs.", "PBEsol+U single point with band energies, 2 runs (18 atoms, 144 k-points, spin-polarised): 21 s (bands at 44 k-points) and 26 s (bands at 79 k-points) on 16 vCPUs (AMD EPYC).", "PBEsol+U DFPT permittivity and Born charges with their ground state (18 atoms, 32 k-points, further k-points of its own for the field's response, spin-polarised): 36 s on 16 vCPUs (AMD EPYC).", "phonopy, phonon spectrum and thermal properties from given force constants (18 atoms): 9 s on 4 vCPUs (AMD EPYC).", "phonopy, phonon density of states from given force constants (18 atoms): 5 s on 4 vCPUs (AMD EPYC).", "phonopy, phonon dispersion from given force constants (18 atoms): 2 s on 4 vCPUs (AMD EPYC).", "Together these used 23 vCPU-hours."]}}